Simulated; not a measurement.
{"property": "local vibrational modes of a defect", "host": "silicon", "formula": "Si", "defect": "Bi on a site of Si paired with an interstitial H", "symbol": "Bi_Si–H_i", "charge": "0", "space_group_of_the_host": "Fd-3m", "series": ["Local modes of an interstitial H paired with another defect, in silicon", "Local modes of Bi_Si–H_i in silicon, by charge", "Local modes of Bi_Si–H_i(0) across hosts"], "method": "Every value is calculated by DFT, and not measured, in the plane-wave PAW program VASP 6.6.1, and is in the meta-GGA r²SCAN unless it's under another method's name. The cell has 216 sites, on the lattice of r²SCAN in our DFT code, with one mean-value k-point, a cutoff of 500 eV and the PAW files Bi_d_GW, H_GW and Si. Each run began with a rough one in PBEsol. The form and spin that it starts from were the lowest at this charge in HSE06, in a search of many sites, shapes and spins in our DFT code, on an earlier build, in which this charge is stable for some Fermi levels. That leaves out states whose carrier spreads into the host's bands. Such a search misses a lower form in about 4% of cases. r²SCAN relaxed that start, and moved the light atom (H#1) by ±0.02 Å along three axes. The other force constants began as the perfect supercell's in r²SCAN, with guessed springs for new bonds. Those that a local mode needs were then calculated, by further moves along it, until at least 95% of it lay along calculated moves. That analysis is by our own code. To compare methods, r²SCAN, the screened hybrid HSE06 and the GGAs PBEsol and RPBE were each set to relax the defect in a cell of 64 sites with one k-point, and to move it there along the highest of those modes, up to three (only the highest of a degenerate set), allowing for a small change in their shape. All keep that one lattice. Each method's own would change its values. A stretch's anharmonic levels solve Schrödinger's equation on r²SCAN's curve along that mode alone. That leaves out its coupling to bends, rotation and the neighbours' own motion, which matters most for H between two atoms or in a strong hydrogen bond. There is no dispersion term, spin–orbit coupling, temperature or zero-point expansion of the lattice.", "lab_check": "For modes of H, r²SCAN passed a check against 43 measured lines, mostly stretches, in Si, Ge, III–V and II–VI compounds and oxides. Taking the anharmonic fundamental where one is given, it was 3.3% off on average and 12% at worst, and its changes between defects in one host were 15% off, with the right sign in all 61 that were over 3%. Ten of those stretches have only a harmonic value, which was 5% too high on average. With the same anharmonic shifts, HSE06 was about 4% off (mostly too high), PBEsol 6% (mostly too low) and RPBE 3%. Over both H and heavier atoms, 45 isotope shifts were 4.6% off. Most of the measured lines were read in abstracts, reviews and tables, and no mode in a gap of the host's bands was among them.", "known_error": "In four defects in silicon, a 2×2×2 k-mesh changed the local modes in this cell by at most 1.3%. But it changed the two of H beside Pt by 6% and 25%, and H beside Ag didn't converge on it, so a defect with a deep level and a soft bond can be much further off. Harder PAW files at 950 eV changed 115 defects' modes by 0.5% on average and 7% at most. Moving every atom changed three defects' by at most 0.2%. A mode near a band's edge can count as local in one cell and not in another, and one can be missed if it's weakly localised, above all in a gap, or if it lies mostly on a displaced neighbour. Under 1,000 cm⁻¹ HSE06's values, which come from its forces, are now and then rough. ", "definitions": "A local mode here lies outside the perfect crystal's phonon bands (over 1% above their top, or in a gap and 2.5% clear of them), and has at least 30% of its kinetic energy on the light atoms and their neighbours. The defect's other atoms may have modes of their own, which are given apart, and only where they were calculated and lie over 2% above the bands. The point group is that of the atoms within about 3 Å of the defect, to 0.05 Å. Modes that it makes degenerate are given as one, at their mean, since the cell's shape and its k-points can split them, and can lower the point group too. Wavenumbers are harmonic unless they're called anharmonic, and are for each element's commonest isotope. Whether a mode shows in infrared absorption or Raman scattering isn't calculated. A light atom's force constants and own wavenumbers are with every other atom held, along its three principal axes, and aren't lines of a spectrum. Its quartiles are those of the wavenumbers among which its kinetic energy along that axis is shared once all atoms move. Inside the host's bands these are rough, since they rest mostly on the perfect crystal's force constants, and are no sharp lines. A small v is a vacancy.", "structure_in_r²SCAN": {"shape": "One H lies between the sites, with 1 Si at 1.54 Å. One Bi lies on a 4-fold site of Si, with 4 Si at 2.64 to 2.90 Å. Those two atoms are 4.44 Å apart.", "point_group": "C3v", "atoms_Å": {"H#1": "0.000 0.000 0.000", "Si#2": "0.886 0.886 -0.888", "Bi#3": "2.559 2.559 -2.564"}, "largest_force_left_eV/Å": 0.008}, "electrons_in_r²SCAN": {"net_spin_μB": 0, "least_gap_within_one_spin_at_the_k_point_eV": 1.11, "energies_of_other_net_spins_above_it_unrelaxed_with_64_sites_and_one_k_point_eV": {"2 μB": 1.32}}, "top_of_the_host's_phonon_bands_in_r²SCAN": "519 cm⁻¹, from the force constants of a perfect cell of 216 sites.", "local_modes": [{"r²SCAN_wavenumber_cm⁻¹": 1834, "degeneracy": 1, "lies": "253% above the host's phonon bands", "motion": "It mainly stretches Si#2–H#1.", "shares_of_its_kinetic_energy": {"H#1": 0.97, "Si#2": 0.03}, "moves_for_a_longest_of_1": {"H#1": "-0.58 -0.58 0.58"}, "changes_of_bonds_with_those_moves": {"H#1–Si#2": 1.03}, "direction_of_H#1's_move": "0° from a ⟨111⟩ direction", "isotopes_in_r²SCAN": [{"change": "D in place of H at H#1", "wavenumber_cm⁻¹": 1314, "shift_cm⁻¹": -519.9, "ratio_of_H's_to_D's": 1.396}, {"change": "³⁰Si in place of ²⁸Si at Si#2", "wavenumber_cm⁻¹": 1832, "shift_cm⁻¹": -1.6}], "anharmonic_in_r²SCAN": {"fundamental_cm⁻¹": 1738, "change_from_the_harmonic_%": -5.2, "first_overtone_cm⁻¹": 3381, "fundamental_with_D_cm⁻¹": 1265, "ratio_of_H's_to_D's": 1.374, "change_in_Si#2–H#1_in_Å_and_energy_in_eV": ["-0.350 1.403", "-0.175 0.252", "0.000 0.000", "0.175 0.138", "0.350 0.421", "0.525 0.734", "0.700 1.027"], "notes": ["Of the terms that are left out, the neighbours' giving way to its mean pull would by itself lower it by roughly 1%."]}, "by_method_with_64_sites_and_one_k_point_cm⁻¹": {"r²SCAN": 1810, "HSE06": 1820, "PBEsol": 1665, "RPBE": 1733}, "methods'_range_as_%_of_their_mean": 8.8}, {"r²SCAN_wavenumber_cm⁻¹": 799, "degeneracy": 2, "split_in_this_cell_into_cm⁻¹": [800, 797], "lies": "54% above the host's phonon bands", "motion": "H#1 moves across its bond to Si#2: a bend, or wag.", "shares_of_its_kinetic_energy": {"H#1": 0.98}, "isotopes_in_r²SCAN": [{"change": "D in place of H at H#1", "wavenumber_cm⁻¹": 572, "shift_cm⁻¹": -226.8, "ratio_of_H's_to_D's": 1.397}], "by_method_with_64_sites_and_one_k_point_cm⁻¹": {"r²SCAN": 810, "HSE06": 832, "PBEsol": 752, "RPBE": 774}, "methods'_range_as_%_of_their_mean": 10.1}], "light_atoms_in_r²SCAN": [{"atom": "H#1", "neighbours_Å": {"Si#2": 1.536}, "principal_axes": [{"axis": "-0.58 -0.58 0.58", "force_constant_eV/Å²": 12.1, "own_wavenumber_cm⁻¹": 1811, "quartiles_cm⁻¹": [1830, 1830, 1830]}, {"axis": "-0.77 0.62 -0.15", "force_constant_eV/Å²": 2.34, "own_wavenumber_cm⁻¹": 794, "quartiles_cm⁻¹": [800, 800, 800]}, {"axis": "0.27 0.53 0.80", "force_constant_eV/Å²": 2.32, "own_wavenumber_cm⁻¹": 792, "quartiles_cm⁻¹": [800, 800, 800]}], "harmonic_zero_point_energy_saved_by_D_meV": 61}], "bonds_by_method_with_64_sites_and_one_k_point_Å": {"H#1–Si#2": {"r²SCAN": 1.537, "HSE06": 1.541, "PBEsol": 1.573, "RPBE": 1.556}}, "host_crystal": {"primitive_cell_Å": ["0.0000 2.7221 -2.7221", "-2.7221 -2.7221 0.0000", "0.0000 2.7221 2.7221"], "supercell_matrices": {"216 sites": [[-3, -6, -3], [-3, 0, 3], [-3, 0, -3]], "64 sites": [[-2, -4, -2], [-2, 0, 2], [-2, 0, -2]]}}, "run_times": ["r²SCAN relaxation, force constants and local modes, in VASP, in the main cell (217 atoms): 7,341 s on 32 vCPUs (Intel Xeon).", "r²SCAN relaxation and displacements, in VASP, in the small cell (65 atoms): 352 s on 16 vCPUs (AMD EPYC).", "HSE06 relaxation and displacements, in VASP, in the small cell (65 atoms): 819 s on 16 vCPUs (AMD EPYC).", "PBEsol relaxation and displacements, in VASP, in the small cell (65 atoms): 118 s on 16 vCPUs (Intel Xeon).", "RPBE relaxation and displacements, in VASP, in the small cell (65 atoms): 109 s on 16 vCPUs (AMD EPYC).", "r²SCAN single point at another spin, in VASP, in the small cell (65 atoms): 97 s on 16 vCPUs (AMD EPYC)."]}